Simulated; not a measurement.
{"formula": "Y2WO4(TeO3)2", "space_group": "C2/c", "property": "orbital make-up of the electronic states", "method": {"name": "r²SCAN, with Löwdin's projections of the states", "program": "our DFT code", "known_error": "In our tests on 61 crystals, our DFT code and VASP agreed within 0.05 eV on a centre and 1 point on a share nine times in ten, but another choice of orbitals often changes a share by 10 to 60% of itself, and typically moves a centre by 0.1 eV, or by 0.3 for an early metal's d and 0.7 for a metal's p."}, "notes": ["Our DFT code projects the states on free atoms' orbitals, made orthogonal by Löwdin's method, and our own script averages over energy, so counts and shares are approximate.", "A shell's centre is the mean energy of the middle 80% of its filled states, over all its element's atoms, and its marks are the means around their 10% and 90% points. Its count includes its share of the bonds, so a formally empty shell has one too.", "What a shell has below the lowest energy that is counted, as in the 2s bands of N, O and F, is left out, so its count can be short.", "Energies are from the valence-band top, and states are counted down to −12 eV, or −17 for Te 5s. A shell may have gaps between its marks, so its centre is a mean and needn't be a level. Weight in a distant band can pull a mark far out, and the centre too.", "The shares of the highest filled and the lowest empty state are means over any states that are degenerate with them. Those within 0.3 eV can differ, since a flatter band nearby can outweigh that state.", "The rest of the states lies in shells that aren't named, such as most elements' outer s, or in no orbital, as between the atoms. Most metals' empty p shells aren't projected on, so their neighbours' counts and shares take in part of that weight.", "The d shell of Y is wide enough to take in part of the neighbours' states, so its weight in the filled states can be too high.", "These states are calculated without spin–orbit coupling, which would split Te 5p and W 5d.", "The remaining notes are on the crystal's structure and ground state.", "In a wide-gap oxide of Ti, V, Nb, Ta, Mo or W, the gap in r²SCAN is typically 0 to 15% below the measured edge of absorption, by our tests."], "structure": {"cell": {"a": 12.526, "b": 5.43, "c": 11.728, "beta": 90.89}, "sites": [["Y", "8f", 0.0948, 0.2386, 0.4462], ["W", "4e", 0, 0.7068, 0.25], ["Te", "8f", 0.1947, 0.2502, 0.1438], ["O", "8f", 0.0127, 0.4084, 0.6031], ["O", "8f", 0.0793, 0.1098, 0.0608], ["O", "8f", 0.1056, 0.0788, 0.7834], ["O", "8f", 0.1248, 0.4099, 0.2664], ["O", "8f", 0.2226, 0.4682, 0.5497]], "relaxed_in": "r²SCAN", "starting_structure": "a guess, made by putting other elements into another crystal's structure, and relaxing or resizing it with learned potentials"}, "values": {"filled_shells": {"Y 4d": {"electrons_per_atom": 1.1, "centre_eV": -3.29, "lower_mark_eV": -5.7, "upper_mark_eV": -1.4}, "W 5d": {"electrons_per_atom": 3.1, "centre_eV": -4.32, "lower_mark_eV": -5.6, "upper_mark_eV": -2.4}, "Te 5s": {"electrons_per_atom": 1.4, "centre_eV": -7.94, "lower_mark_eV": -9.8, "upper_mark_eV": -0.6}, "Te 5p": {"electrons_per_atom": 1.9, "centre_eV": -4.25, "lower_mark_eV": -5.8, "upper_mark_eV": -0.9}, "O 2p": {"electrons_per_atom": 4.9, "centre_eV": -2.69, "lower_mark_eV": -5.3, "upper_mark_eV": -0.8}}, "shares_within_0.3_eV_of_the_valence_band_top_percent": {"O 2p": 78, "Te 5s": 9, "Te 5p": 8, "Y 4d": 1, "W 5d": 1, "the rest": 2}, "shares_within_0.3_eV_of_the_conduction_band_bottom_percent": {"W 5d": 56, "O 2p": 26, "Te 5p": 7, "Y 4d": 4, "the rest": 6}, "shares_of_the_highest_filled_state_percent": {"O 2p": 77, "Te 5s": 12, "Te 5p": 8, "Y 4d": 2, "the rest": 2}, "shares_of_the_lowest_empty_state_percent": {"W 5d": 57, "O 2p": 26, "Te 5p": 7, "Y 4d": 3, "Te 5s": 1, "the rest": 6}}, "ground_state": {"method": "r²SCAN", "program": "our DFT code", "energy_above_hull_meV_per_atom": 0, "magnetic_order": "none"}, "run_times": {"this_property": ["Our DFT code, r²SCAN single point with density of states (30 atoms, 75 k-points, 605-point k-mesh for the density of states): 91 s on 16 vCPUs (AMD EPYC)."]}}